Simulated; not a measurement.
{"material": "Pbcn BiVO₄(010) on Pna2₁ MgGeN₂(010)", "family": "junctions of semiconductors and insulators", "design": {"substrate": "MgGeN2", "film": "BiVO4 Pbcn", "fit": 1}, "method": "One abrupt interface between two stoichiometric slabs in vacuum, at 0 K, with the film strained to the substrate. Indices are on the axes of each space group's standard setting. Each crystal was relaxed beforehand in r²SCAN+rVV10 in VASP. The learned potential PET-MAD ranked its faces and endings, and with D3 chose the arrangement, and but for magnetic metals and some other magnets set the film's thinning and inner displacements and each slab's far face, which DFT holds as they are. r²SCAN+rVV10 in our DFT code (PAW, 480 eV, dipole correction) relaxed up to 6 Å on each side of the interface, and the same atoms of each slab alone, for up to three pairs of endings. The values are those of the pair with the highest work of separation less the cost of its two cuts, which is the potential's less what the bare slabs gain in DFT. Band edges are those of the unstrained bulk crystals in HSE06, plus any spin–orbit shift, lined up by the atoms' potentials in each slab's middle, and followed to the interface along any field there. The spin–orbit shifts of BiVO₄ are HSE06's own, on that build. They're how far the whole zone's edges move, against the mean potential, when the coupling is turned on. The spin–orbit shifts of MgGeN₂ are from r²SCAN in VASP.", "check_against_measurements": {"summary": "The valence offsets were compared with published measurements on 103 pairs, whatever face was measured, and the conduction offsets on 40, many of them derived from measured gaps. They were 0.91 and 0.93 eV off (root mean square). Half of the valence offsets were within 0.38 eV, but 19 missed by over 1 eV, and the worst by 3.9 eV. Sorted afterwards, those with a face that is said to be made neutral by a partly filled plane, or with a warning of a field, did no better than predicting no change, and those with a gap of over 6 eV were about 1.2 eV off. The work and the dipole are unchecked. About a fifth of the library was added after this comparison: most of its magnets, ordered alloys and semimetals, every crystal of over 24 atoms, and those with Pr, Nd or a noble gas.", "properties": {"valence offset": {"bar": "missed, with a mean error in a change of 0.92 eV, against a bar of 0.35 and 1.76 for predicting no change", "least_change_taken_as_resolved": "0.95 eV"}, "conduction offset": {"bar": "missed, with a mean error in a change of 0.70 eV, against a bar of 0.35 and 1.42 for predicting no change", "least_change_taken_as_resolved": "0.95 eV"}}}, "warnings": ["Nothing tests how far the two crystals would react in time, or whether this interface could be grown. Other faces, endings or oxygen contents can give very different values."], "caution": "Some of these results are doubtful; see the notes after them.", "substrate": {"formula": "MgGeN2", "space_group": "Pna2_1", "lattice_lengths_A": [5.491, 6.593, 5.162], "face": "(010)", "cells_in_the_ending": 1, "outer_planes_before_relaxing": "MgGeN₂, MgGeN₂ at 1.8 Å", "on_the_relaxed_bare_face": "each element's outermost atom lies at a depth of 0.0 Å for N, 0.1 Å for Mg and 0.4 Å for Ge", "hse06_gap_eV": 4.17, "r2scan_rvv10_gap_without_spin_orbit_coupling_eV": 3.33, "spin_orbit_coupling_included": true, "bare_ionisation_energy_eV": 6.5, "bare_electron_affinity_eV": 2.33}, "film": {"formula": "BiVO4", "space_group": "Pbcn", "lattice_lengths_A": [5.014, 11.925, 5.257], "face": "(010)", "cells_in_the_ending": 1, "outer_planes_before_relaxing": "O₂, BiV at 1.0 Å, O₂ at 1.9 Å, O₂ at 2.7 Å", "on_the_relaxed_bare_face": "each element's outermost atom lies at a depth of 0.0 Å for O, 1.0 Å for V and 1.1 Å for Bi", "note": "The lattice lengths are the unstrained crystal's, and the bare levels the strained film's.", "hse06_gap_eV": 3.38, "r2scan_rvv10_gap_without_spin_orbit_coupling_eV": 2.7, "spin_orbit_coupling_included": true, "bare_ionisation_energy_eV": 8.13, "bare_electron_affinity_eV": 4.75}, "fit": "1 cell of BiVO₄(010) on 1 of MgGeN₂(010), with [100] along [001], in 28.3 Å² and 96 atoms; the film is strained by +4.5% and +2.9% in the plane and −2.5% along its normal", "values": {"valence_offset_eV": -0.35, "conduction_offset_eV": -1.13, "work_of_separation_J_per_m2": 1.68, "shortest_distance_across_A": 1.81, "interface_dipole_eV": 1.28, "alignment": "staggered (type II), with the lower conduction edge in BiVO₄ and the higher valence edge in MgGeN₂"}, "standard_errors": {"work_of_separation_J_per_m2": 0.13, "valence_offset_eV": 0.38, "conduction_offset_eV": 0.38, "interface_dipole_eV": 0.4, "shortest_distance_across_A": 0.05}, "definitions": {"valence_offset_eV": "The film's valence edge less the substrate's.", "conduction_offset_eV": "The film's conduction edge less the substrate's.", "work_of_separation_J_per_m2": "The energy to part the interface into two relaxed slabs, with the film still strained.", "shortest_distance_across_A": "The shortest distance between an atom of the substrate and one of the film.", "interface_dipole_eV": "How far joining raises the film's levels against the substrate's, from where a common vacuum level puts them.", "standard_errors": "Rough allowances for tied endings, a field in a slab, charge in r²SCAN's bands or a semimetal's gap on the k-mesh. They aren't statistical, and leave out the method's own error."}, "search": ["the learned potential PET-MAD, with D3's dispersion, relaxed 32 placings of 2 pairs of endings, and has a work of separation of 1.64 J/m² for this one", "MgGeN₂ ends, before relaxing and in one cell of its face, in MgGeN₂, MgGeN₂ at 1.8 Å", "BiVO₄ ends, before relaxing and in one cell of its face, in O₂, BiV at 1.0 Å, O₂ at 1.9 Å, O₂ at 2.7 Å"], "other_endings": ["in the same DFT with MgGeN₂ ending in another arrangement of the same planes, which ranks 0.15 J/m² behind: valence offset −1.12 eV, conduction offset −1.90 eV, dipole +0.48 eV and work of separation 1.42 J/m², with a bare ionisation energy of 6.53 eV for MgGeN₂ and O–Ge nearest across (its joined cell's furthest atom, of O, moved 0.32 Å)", "another pair of endings ties with the first, in this ranking or in the potential's alone, so its values could have come first"], "bonding": "shortest distance across 1.81 Å (O–Ge, the film's atom first); contacts within 1.17 times their covalent radii and 0.7 Å of both atoms' shortest: O–Ge 3.5 per nm² at 1.81 Å, O–Mg 3.5 per nm² at 2.02 Å, V–N 3.5 per nm² at 2.18 Å, Bi–N 3.5 per nm² at 2.29 Å", "structure": {"cell_A": [[5.162, 0.0, 0.0], [0.0, 5.491, 0.0], [0.0, 0.0, 56.0]], "symbols": "N Mg Ge N N Ge Mg N N Mg Ge N N Ge Mg N N Mg Ge N N Ge Mg N N Mg Ge N N Ge Mg N N Mg Ge N N Ge Mg N N Mg Ge N N Ge Mg N O O Bi V O O O O V Bi O O O O Bi V O O O O V Bi O O O O Bi V O O O O V Bi O O O O Bi V O O O O V Bi O O", "substrate_atoms": 48, "positions_from_the_learned_potential_A": [[0.66, 3.07, 7.2], [5.1, 4.94, 7.35], [2.33, 3.32, 7.62], [3.09, 4.95, 7.49], [3.09, 2.19, 8.86], [2.53, 0.42, 8.97], [5.15, 2.27, 8.95], [0.68, 0.33, 9.09], [3.26, 5.18, 10.51], [2.58, 3.22, 10.65], [5.12, 5.09, 10.64], [0.48, 3.3, 10.75], [0.49, 0.55, 12.16], [5.12, 2.34, 12.27], [2.58, 0.47, 12.29], [3.26, 2.42, 12.4], [0.68, 3.08, 13.81], [5.16, 5.02, 13.91], [2.54, 3.15, 13.93], [3.07, 4.94, 14.05], [3.07, 2.2, 15.45], [2.54, 0.4, 15.57], [5.16, 2.28, 15.59], [0.68, 0.33, 15.69], [3.26, 5.16, 17.11], [2.58, 3.21, 17.21], [5.12, 5.09, 17.23], [0.49, 3.3, 17.34], [0.49, 0.55, 18.75], [5.12, 2.34, 18.87], [2.58, 0.47, 18.88], [3.26, 2.42, 18.99], [0.68, 3.08, 20.4], [5.16, 5.02, 20.51], [2.54, 3.15, 20.53], [3.06, 4.94, 20.63], [3.06, 2.19, 22.04], [2.53, 0.4, 22.16], [5.16, 2.28, 22.16], [0.68, 0.33, 22.28], [3.26, 5.13, 23.67], [2.58, 3.18, 23.83], [5.1, 5.09, 23.81], [0.51, 3.33, 23.91], [0.54, 0.59, 25.26], [5.06, 2.33, 25.3], [2.59, 0.42, 25.47], [3.26, 2.34, 25.56], [3.37, 1.91, 48.8], [1.83, 4.11, 48.8], [0.03, 0.27, 47.77], [2.61, 3.02, 47.86], [3.93, 3.96, 46.97], [1.3, 2.08, 46.95], [1.27, 4.87, 46.13], [3.95, 1.16, 46.13], [2.61, 0.28, 45.31], [0.03, 3.02, 45.27], [1.87, 1.36, 44.28], [3.34, 4.69, 44.28], [0.83, 4.04, 43.03], [4.39, 2.0, 43.03], [2.61, 0.27, 42.07], [0.02, 3.02, 41.96], [1.32, 2.1, 41.12], [3.89, 3.94, 41.13], [3.89, 1.2, 40.36], [1.31, 4.84, 40.37], [0.03, 0.28, 39.52], [2.6, 3.01, 39.42], [4.39, 4.75, 38.46], [0.84, 1.29, 38.46], [3.41, 2.0, 37.22], [1.8, 4.04, 37.21], [0.03, 0.27, 36.25], [2.61, 3.02, 36.15], [3.91, 3.94, 35.32], [1.32, 2.1, 35.31], [1.31, 4.84, 34.55], [3.9, 1.2, 34.55], [2.61, 0.28, 33.71], [0.03, 3.02, 33.61], [1.8, 1.29, 32.65], [3.41, 4.75, 32.65], [0.78, 4.06, 31.5], [4.32, 1.91, 31.35], [2.83, 0.57, 30.51], [0.12, 3.02, 30.38], [1.52, 2.2, 29.68], [4.24, 3.99, 29.43], [4.01, 1.28, 28.63], [1.22, 5.24, 27.97], [5.07, 0.54, 27.37], [2.8, 3.11, 27.68], [3.83, 4.96, 26.73], [0.51, 2.38, 27.01]], "relaxed_positions_A": [[0.66, 3.07, 7.2], [5.1, 4.94, 7.35], [2.33, 3.32, 7.62], [3.09, 4.95, 7.49], [3.09, 2.19, 8.86], [2.53, 0.42, 8.97], [5.15, 2.27, 8.95], [0.68, 0.33, 9.09], [3.26, 5.18, 10.51], [2.58, 3.22, 10.65], [5.12, 5.09, 10.64], [0.48, 3.3, 10.75], [0.49, 0.55, 12.16], [5.12, 2.34, 12.27], [2.58, 0.47, 12.29], [3.26, 2.42, 12.4], [0.68, 3.08, 13.81], [5.16, 5.02, 13.91], [2.54, 3.15, 13.93], [3.07, 4.94, 14.05], [3.07, 2.2, 15.45], [2.54, 0.4, 15.57], [5.16, 2.28, 15.59], [0.68, 0.33, 15.69], [3.26, 5.16, 17.11], [2.58, 3.21, 17.21], [5.12, 5.09, 17.23], [0.49, 3.3, 17.34], [0.49, 0.55, 18.75], [5.12, 2.34, 18.87], [2.58, 0.47, 18.88], [3.26, 2.42, 18.99], [0.68, 3.08, 20.4], [5.16, 5.02, 20.51], [2.54, 3.15, 20.53], [3.06, 4.94, 20.64], [3.06, 2.19, 22.05], [2.53, 0.4, 22.16], [5.16, 2.28, 22.17], [0.67, 0.34, 22.29], [3.25, 5.13, 23.68], [2.58, 3.18, 23.84], [5.1, 5.09, 23.82], [0.51, 3.33, 23.93], [0.54, 0.59, 25.26], [5.06, 2.34, 25.32], [2.59, 0.41, 25.49], [3.26, 2.33, 25.58], [3.37, 1.87, 48.8], [1.83, 4.07, 48.8], [0.03, 0.23, 47.77], [2.61, 2.98, 47.86], [3.93, 3.92, 46.97], [1.3, 2.04, 46.95], [1.27, 4.83, 46.13], [3.95, 1.12, 46.13], [2.61, 0.24, 45.31], [0.03, 2.98, 45.27], [1.86, 1.32, 44.28], [3.34, 4.65, 44.28], [0.83, 4.0, 43.03], [4.39, 1.96, 43.03], [2.61, 0.23, 42.07], [0.02, 2.98, 41.96], [1.32, 2.06, 41.12], [3.89, 3.9, 41.13], [3.89, 1.16, 40.36], [1.31, 4.8, 40.37], [0.03, 0.24, 39.52], [2.6, 2.97, 39.42], [4.39, 4.71, 38.46], [0.84, 1.25, 38.46], [3.41, 1.96, 37.22], [1.8, 4.0, 37.21], [0.02, 0.23, 36.25], [2.61, 2.98, 36.15], [3.91, 3.9, 35.32], [1.32, 2.06, 35.31], [1.31, 4.8, 34.55], [3.9, 1.16, 34.55], [2.61, 0.24, 33.71], [0.03, 2.98, 33.61], [1.8, 1.25, 32.65], [3.41, 4.71, 32.65], [0.79, 4.03, 31.52], [4.33, 1.89, 31.35], [2.85, 0.56, 30.5], [0.14, 3.02, 30.39], [1.54, 2.19, 29.69], [4.27, 3.98, 29.43], [4.01, 1.27, 28.61], [1.24, 5.25, 27.95], [5.08, 0.53, 27.35], [2.81, 3.1, 27.69], [3.87, 4.93, 26.72], [0.53, 2.38, 27.02]], "largest_force_eV_per_A": 0.076}, "notes_on_the_results": {"warnings": ["The comparison with measurements had no search of the whole zone, and took every spin–orbit shift from r²SCAN, so it doesn't test how the edges of BiVO₄ are found here."]}, "run_times": ["structure search with the learned potential PET-MAD and D3 (96 atoms): 339 s on 16 vCPUs (AMD EPYC).", "r²SCAN+rVV10 potentials and edges of a bulk crystal in our DFT code, 2 runs (16 to 24 atoms): 9 s each on 16 vCPUs (AMD EPYC).", "HSE06 band edges of a bulk crystal in our DFT code (16 atoms): 14 s on 16 vCPUs (AMD EPYC).", "HSE06 band edges of a bulk crystal in our DFT code (24 atoms): 12 s on 60 vCPUs (AMD EPYC).", "r²SCAN+rVV10 relaxation of a slab in our DFT code, 5 runs (48 to 96 atoms): 50 to 252 s each on 16 vCPUs (AMD EPYC, Intel Xeon).", "r²SCAN+rVV10 single point of a slab in our DFT code, 5 runs (48 to 96 atoms): 19 to 195 s each on 16 vCPUs (AMD EPYC, Intel Xeon).", "HSE06 band edges of MgGeN₂, at listed points and over the zone, in our DFT code (16 atoms): 16 s on 16 vCPUs (AMD EPYC).", "HSE06 band edges of BiVO₄, at listed points and over the zone, in our DFT code (24 atoms): 27 s on 16 vCPUs (AMD EPYC).", "HSE06 band edges of BiVO₄ over the zone, without and with spin–orbit coupling, each started from r²SCAN, in our DFT code (24 atoms): 334 s on 16 vCPUs (Intel Xeon)."]}